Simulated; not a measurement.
{"formula": "Ac3PdO6", "space_group": "P-1", "property": "altermagnetism and spin splitting", "method": {"name": "r²SCAN", "program": "dft", "known_error": "Its classing of a given order agreed with a second analysis for all 137 antiferromagnets in our tests, so it is as sure as the calculated order and structure."}, "notes": ["These values belong to the calculated collinear order, which may well not be the real one, and another order would have others.", "The values leave out spin–orbit coupling.", "The remaining notes are on the crystal's structure and ground state.", "r²SCAN can choose the wrong magnetic order, or give one to a crystal that really has none."], "caution": "The crystal's structure or ground state is in some doubt; see the notes after the results.", "values": {"is_altermagnet": false, "largest_spin_moment_within_a_sphere_μB": 0.4}, "structure": {"cell": {"a": 4.166, "b": 5.843, "c": 7.124, "alpha": 89.68, "beta": 76.06, "gamma": 89.78}, "sites": [["Pd", "1a", 0, 0, 0], ["Ac", "1b", 0, 0, 0.5], ["Ac", "2i", 0.3838, 0.4914, 0.7797], ["O", "2i", 0.1328, 0.7538, 0.167], ["O", "2i", 0.1325, 0.2425, 0.1552], ["O", "2i", 0.5001, 0.2544, 0.4969]], "relaxed_in": "r²SCAN", "starting_structure": "a guess, made by putting other elements into another crystal's structure, and relaxing or resizing it with learned potentials"}, "ground_state": {"method": "r²SCAN", "program": "dft", "energy_above_hull_meV_per_atom": 27, "magnetic_order": "antiferromagnetic", "kind_of_order_is_decided_in_this_method": false}, "notes_on_the_results": {"notes": ["In the calculated order, spins are parallel out to 5.84 Å, and opposed in all of the Pd–Pd pairs at 7.12 Å and in none at 7.16 Å. The real crystal's pattern can be another.", "It isn't an altermagnet, since a translation takes one spin's atoms to the other's, which makes the two spins' bands the same at every k-point. None of the orders that were searched is one.", "The remaining notes are on the crystal's structure and ground state.", "The magnetic order is undecided, since the lowest states are too close to rank with confidence.", "Without a U, the gap in r²SCAN of a compound with moments on an open d shell can be several times too narrow."]}}